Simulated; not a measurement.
{"reaction": "Ni(dmap)2 + CH3OH → Ni(CH3O)(dmap) + Hdmap", "what": "Protolysis in the gas: the CH3O of CH3OH takes the place of dmap on Ni, and that leaves with its H.", "abbreviations": {"Hdmap": "1-dimethylamino-2-propanol, C5H13NO", "dmap": "1-dimethylamino-2-propoxide, C5H12NO"}, "about": "One reaction of two uncharged molecules in the gas. The first is a precursor for atomic layer or chemical vapour deposition, a fragment of one or the product of its earlier exchanges, and the other a co-reactant, etchant, by-product or radical that it may meet. Such reactions run where doses overlap, and are only analogues of those on a surface. The reaction was listed by rule, so the same pair may react faster in another way, and its molecules may never have been made. Each is taken as a monomer, though some, such as BH3 and many of Al's, dimerise. Formulas show which atoms are joined, and no multiple bonds.", "method": {"program": "PySCF 2.15.1, in Gaussian basis sets with density fitting. Elements beyond Kr have scalar-relativistic core potentials, and lighter ones no relativity.", "search": "The learned potential OrbMol-v2 searched each molecule's shapes, conformers and spins. It sought the path from random guesses with the bonds half made, and by drawing the free molecules together, and followed each saddle down on both sides. Isomers of one complex are taken to interconvert freely.", "structures": "The lowest few forms of each molecule and the lowest path's saddles were relaxed in ωB97X-D3(BJ), in def2-TZVP with def2-SVP on C and H. So were that path's intermediates, and the reactants' complex and the deepest one where the potential binds them by over 34 kJ/mol, in one whole spin. That functional also gave the harmonic vibrations (by finite differences), the dipoles, the Mayer bond orders and the Hirshfeld charges, whose free atoms are spherical, spin-restricted Hartree–Fock ones. A structure that is marked as repeated is ωB97X-V's instead, as are its vibrations.", "energies": "Single points on those structures in def2-TZVPD, with no counterpoise correction. ωB97M-V is the main method, and each molecule has the spin that is lowest in it. Open shells are unrestricted, and so is a singlet saddle, pair's complex or molecule with a partly filled d shell, where ωB97X-D3(BJ) finds that lower. Those states were tested for stability only in that functional, from which the others start. The d⁰ molecules of Cr, Ru and Os were tested too, unless a doubt says otherwise, but are taken as open shells only where all four functionals prefer that by 8 kJ/mol or more, since exact exchange favours it. Other singlet molecules are restricted and untested. r²SCAN has no exact exchange, and usually puts barriers too low. Spin–orbit coupling is left out, but for the levels of free O, OH and halogen atoms, which are from separate first-order PBE0 runs in our DFT code.", "thermal_terms": "Ideal gases at 1 bar, of rigid rotors with unscaled harmonic vibrations, each in one conformer. The entropy of modes under about 100 cm⁻¹ is damped by Grimme's formula. All the methods share these terms.", "rates": "Transition-state theory from the free reactants over each saddle, with Eckart's tunnelling. That is in series with their meeting, as hard spheres 5 Å across, and with the products' parting, by detailed balance with such a meeting (or for a single product, with its falling apart at kT/h). They're forward rates, in the limit of high pressure, with any complex in a steady state. An error of 10 kJ/mol changes one eightfold at 300 °C. The shared entropies' error can be tenfold too, and isn't in the spread."}, "known_errors": ["Against measurements on small molecules, ωB97M-V missed three of our five marks. Its reaction enthalpies are off by 7 kJ/mol on average (8%) in 27 cases with no transition metal, which passed, and by 20 (24%) in 14 with one, which missed. Its 16 rates of abstraction are off threefold on average, which passed. Its 12 other rates are off twentyfold, and their changes between like cases by 106%, which missed. The worst are its only two of transition metals: Ti(NMe2)4 with NH3 is ten million times too slow, for no known reason, and Fe(CO)4 with H2, which changes spin, 20,000 times too fast. Its 20 activation energies are off by 7 kJ/mol (42%), which missed. In that order CCSD(T), which lacks that Ti case, is off by 6%, 16%, elevenfold, eightfold and 21%. Four more cases have no calculated rate. Nearly all the rates are of silanes and germanes, and none is of Mo, W, Ru, Rh or Ir, nor of an exchange between centres, a silylation, an addition to an oxo or a transfer of O.", "In 47 random cases with a rate, most of them small, a separate search from other random starts gave one over ten times higher in 1 (2%), by 300,000 times, and over ten times lower in 2.", "DFT refines only the potential's lowest saddle for a stage, unless that fails. "], "molecules": {"Ni(dmap)2": {"spin": "singlet", "other_spins_over_it_kJ_mol": {"triplet": {"ωB97M-V": 12.9, "PW6B95-D3(BJ)": 12.9, "PBE0-D3(BJ)": 5.3, "r²SCAN-D4": 21.1}}, "reacting_bonds": ["Ni–O 1.84 Å, order 0.71; summed over that group's 2 donor atoms, 1.19"], "charges_e": ["Ni +0.17"], "dipole_D": 0.41, "symmetry_number": 2}, "CH3OH": {"spin": "singlet", "reacting_bonds": ["H–O 0.96 Å, order 0.98"], "dipole_D": 1.78, "symmetry_number": 1}, "Ni(CH3O)(dmap)": {"spin": "triplet", "reacting_bonds": ["Ni–O 1.79 Å, order 0.89"], "charges_e": ["Ni +0.37"], "dipole_D": 3.08, "symmetry_number": 1}, "Hdmap": {"spin": "singlet", "reacting_bonds": ["H–O 0.97 Å, order 0.96"], "dipole_D": 2.67, "symmetry_number": 1}}, "reaction_enthalpy_at_298_K_kJ_mol": {"ωB97M-V": 90.2, "PW6B95-D3(BJ)": 85.1, "PBE0-D3(BJ)": 75.2, "r²SCAN-D4": 92.2, "range": "17.0 kJ/mol, 20% of their mean size", "signs": "agree"}, "of_which_zero_point_kJ_mol": -5.3, "reaction_entropy_at_298_K_J_mol_K": 79.0, "ωB97M-V_reaction_free_energy_at_1_bar_kJ_mol": {"100 °C": 61.2, "200 °C": 54.0, "300 °C": 47.0, "400 °C": 40.0}, "paths": [{"whole_spin": "singlet", "tries": 80, "path": "The lowest found. A lower one may exist.", "stages": [{"repeated": "So it was repeated in ωB97X-V, which gave any structure and vibrations here. ", "saddle_between": "the reactants' complex and the products' complex, by descents on the potential, whose saddle is like this one", "imaginary_mode_cm-1": "380i", "enthalpy_over_the_free_reactants_at_298_K_kJ_mol": {"ωB97M-V": 14.8, "PW6B95-D3(BJ)": 13.8, "PBE0-D3(BJ)": 7.0, "r²SCAN-D4": 17.2, "range": "10.2 kJ/mol, 77% of their mean size", "signs": "agree"}, "of_which_zero_point_kJ_mol": -8.9, "entropy_at_298_K_J_mol_K": -167.4, "parting": ["Ni–N 2.04 Å, order 0.40; summed over that group's 2 donor atoms, 0.76", "H–O 1.28 Å, order 0.39"], "forming": ["Ni–O 2.16 Å, order 0.30", "H–O 1.14 Å, order 0.58"], "charge_on_the_first_reactants_atoms_e": 0.17, "spin_on_them": -0.04, "structure_Å": "Ni 0.00 0.00 0.00; C -1.20 -3.12 -2.23; H -0.77 -3.65 -3.11; H -1.98 -2.42 -2.59; H -1.67 -3.86 -1.57; C -0.13 -2.35 -1.46; H 0.64 -3.09 -1.14; O -0.68 -1.70 -0.35; C 0.55 -1.31 -2.35; H -0.23 -0.72 -2.87; H 1.21 -1.76 -3.12; N 1.32 -0.37 -1.50; C 2.52 -1.01 -0.95; H 3.19 -1.35 -1.77; H 2.23 -1.88 -0.34; H 3.04 -0.29 -0.30; C 1.70 0.84 -2.25; H 0.80 1.35 -2.62; H 2.23 1.53 -1.57; H 2.37 0.58 -3.10; C -0.82 4.07 1.10; H 0.07 4.07 1.75; H -0.61 4.73 0.24; H -1.67 4.50 1.66; C -1.12 2.66 0.61; H -2.01 2.70 -0.04; O -0.05 2.14 -0.15; C -1.41 1.72 1.79; H -2.34 2.02 2.32; H -0.58 1.80 2.51; N -1.50 0.32 1.35; C -1.32 -0.61 2.48; H -2.12 -0.47 3.23; H -0.35 -0.44 2.95; H -1.35 -1.64 2.09; C -2.79 0.05 0.69; H -2.79 -0.98 0.32; H -2.92 0.73 -0.17; H -3.63 0.21 1.40; C 2.09 1.05 2.36; H 1.33 1.31 3.12; H 2.51 0.06 2.66; H 2.91 1.79 2.46; O 1.59 1.00 1.06; H 0.82 1.88 0.53"}], "lowest_complexes_found": [{"what": "the reactants' complex", "enthalpy_over_the_free_reactants_at_298_K_kJ_mol": {"ωB97M-V": -45.8, "PW6B95-D3(BJ)": -42.6, "PBE0-D3(BJ)": -45.2, "r²SCAN-D4": -47.0, "range": "4.4 kJ/mol, 10% of their mean size", "signs": "agree"}, "entropy_at_298_K_J_mol_K": -155.5, "parting": ["Ni–O 1.86 Å, order 0.64; summed over that group's 2 donor atoms, 1.12", "H–O 0.99 Å, order 0.90"], "forming": ["Ni–O 3.53 Å, order 0.00", "H–O 1.75 Å, order 0.11"], "charge_on_the_first_reactants_atoms_e": 0.1}]}, {"whole_spin": "triplet", "tries": 176, "path": "The lowest found. A lower one may exist.", "stages": [{"repeated": "So it was repeated in ωB97X-V, which gave any structure and vibrations here. ", "saddle_between": "the reactants' complex and the products' complex, by descents on the potential, whose saddle is like this one", "imaginary_mode_cm-1": "667i", "enthalpy_over_the_free_reactants_at_298_K_kJ_mol": {"ωB97M-V": -37.8, "PW6B95-D3(BJ)": -28.9, "PBE0-D3(BJ)": -40.9, "r²SCAN-D4": -29.8, "range": "12.0 kJ/mol, 35% of their mean size", "signs": "agree"}, "of_which_zero_point_kJ_mol": -11.9, "entropy_at_298_K_J_mol_K": -149.5, "parting": ["Ni–O 2.09 Å, order 0.41; summed over that group's 2 donor atoms, 0.74", "H–O 1.20 Å, order 0.50"], "forming": ["Ni–O 2.06 Å, order 0.39", "H–O 1.23 Å, order 0.48"], "charge_on_the_first_reactants_atoms_e": 0.09, "spin_on_them": 1.95, "structure_Å": "Ni 0.00 0.00 0.00; C 0.32 -0.78 -4.19; H 1.16 -0.62 -4.89; H -0.47 -0.03 -4.42; H -0.10 -1.78 -4.37; C 0.76 -0.65 -2.74; H 1.54 -1.42 -2.55; O -0.32 -0.90 -1.86; C 1.35 0.74 -2.47; H 0.61 1.50 -2.77; H 2.27 0.91 -3.06; N 1.61 0.94 -1.03; C 2.86 0.28 -0.61; H 2.95 0.37 0.48; H 2.82 -0.79 -0.87; H 3.74 0.74 -1.11; C 1.65 2.36 -0.67; H 0.69 2.82 -0.93; H 1.79 2.44 0.42; H 2.47 2.89 -1.19; C 0.17 0.54 3.98; H -0.44 1.44 3.74; H 1.18 0.88 4.25; H -0.28 0.04 4.86; C 0.24 -0.38 2.77; H 0.85 -1.26 3.06; O 0.81 0.27 1.67; C -1.17 -0.89 2.40; H -1.87 -0.03 2.41; H -1.54 -1.64 3.13; N -1.18 -1.44 1.03; C -0.40 -2.68 0.93; H 0.64 -2.50 1.25; H -0.84 -3.48 1.57; H -0.39 -3.01 -0.12; C -2.54 -1.67 0.55; H -3.03 -2.48 1.12; H -3.14 -0.76 0.65; H -2.50 -1.95 -0.52; C -2.69 1.41 -0.96; H -2.90 1.63 0.10; H -2.95 2.31 -1.55; H -3.37 0.59 -1.29; O -1.34 1.08 -1.15; H -1.03 0.09 -1.76"}]}], "rates": {"whole_spin": "triplet", "°C": [100, 200, 300, 400], "log10_rate_constant_cm3_per_molecule_and_s": {"ωB97M-V": [-18.1, -15.5, -13.8, -12.6], "PW6B95-D3(BJ)": [-17.4, -14.9, -13.3, -12.3], "PBE0-D3(BJ)": [-16.0, -13.8, -12.4, -11.5], "r²SCAN-D4": [-18.4, -15.7, -13.9, -12.7], "range": [2.4, 1.9, 1.5, 1.2]}, "ωB97M-V_log10_chance_per_collision": [-8.7, -6.1, -4.5, -3.3], "ωB97M-V_limited_at_300_°C_by": "the products' parting, so this is only a ceiling, and the need to line up can make the real rate far lower", "ωB97M-V_tunnelling_factor_at_the_highest_saddle": [1.0, 1.0, 1.0, 1.0]}, "doubts": ["Some of these results are doubtful; see the notes after them."], "notes_on_the_results": {"doubts": ["The singlet saddle mixes spins (⟨S²⟩ is 0.78 in ωB97M-V, for 0), so one determinant describes it poorly, and nothing was projected out.", "The rate is the triplet path's, which the reactants in their lowest spins can reach only by a change of spin. That crossing wasn't calculated, and can make it far slower.", "The singlet path, which the reactants enter with no crossing, gives a log10 rate constant of -16.3 at 300 °C in ωB97M-V, which is what would remain if they never crossed on the way in.", "Its highest saddle lies below the free reactants in electronic energy, where transition-state theory overstates the rate. No barrier was sought on the way into the complex before it."]}, "run_times": ["search over shapes, conformers and spins, with the learned potential OrbMol-v2, 2 runs (25 to 39 atoms): 97 to 266 s each on 16 vCPUs (AMD EPYC, Intel Xeon).", "ωB97X-D3(BJ) relaxations and vibrations, and single points in four functionals, in PySCF (39 atoms): 8,293 s on 32 vCPUs (AMD EPYC).", "search over shapes, conformers and spins, with the learned potential OrbMol-v2, 2 runs (6 to 20 atoms): 12 to 74 s each on 4 vCPUs (AMD EPYC).", "ωB97X-D3(BJ) relaxations and vibrations, and single points in four functionals, in PySCF (6 atoms): 31 s on 4 vCPUs (AMD EPYC).", "ωB97X-D3(BJ) relaxations and vibrations, and single points in four functionals, in PySCF, 2 runs (20 to 25 atoms): 757 to 9,165 s each on 8 vCPUs (AMD EPYC).", "search for a reaction's path, with the learned potential OrbMol-v2, 2 runs (45 atoms): 2,011 to 2,628 s each on 16 vCPUs (Intel Xeon).", "ωB97X-D3(BJ) saddle search and vibrations, and single points in four functionals, in PySCF, 2 runs (45 atoms): 26,866 to 30,821 s each on 32 vCPUs (AMD EPYC, Intel Xeon).", "ωB97X-V saddle search and vibrations, and single points in four functionals, in PySCF, 2 runs (45 atoms): 40,295 to 40,722 s each on 32 vCPUs (AMD EPYC, Intel Xeon).", "ωB97X-D3(BJ) relaxation of a complex, its vibrations, and single points in four functionals, in PySCF (45 atoms): 25,372 s on 32 vCPUs (Intel Xeon).", "search for a reaction's path, with the learned potential OrbMol-v2 (45 atoms): 1,686 s on 32 vCPUs (Intel Xeon)."]}